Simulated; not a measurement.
{"property": "nucleation of a metal on a surface: a small cluster, flat against heaped", "metal": "Sb", "atoms": 5, "substrate": "Si(100)-(2×1), with one H on each dimer atom", "series": ["Sb clusters on Si(100)-(2×1), with one H on each dimer atom, by the number of atoms", "Clusters of 5 atoms on Si(100)-(2×1), with one H on each dimer atom, by the metal", "Clusters of 5 Sb atoms, by the substrate"], "slab": "The slab was cut from the bulk crystal, with 7 atomic layers and an H-capped back. The lowest 2 layers and their H are held. Its cell has 80 atoms. This is the flat monohydride, whereas a wafer that was last cleaned in HF is rougher and richer in H.", "method": "Plane-wave PAW DFT, with a dipole correction, a 2×2 k-mesh shifted off Γ and 0.03 eV of Gaussian smearing, from which the energies are extrapolated to none. r²SCAN+rVV10 (cutoff 510 eV) chose the structures. PBEsol (510 eV) and rev-vdW-DF2 (510 eV) relaxed those again wherever they give a value, with no wider search. All are on r²SCAN+rVV10's lattice. In the DFT code each final energy had a search for lower electronic states with collinear spins, which doesn't try every magnetic order. There is no spin–orbit, zero-point or thermal term, and no vibrations were calculated. The free atom is in each method's lowest state, which needn't be the real atom's.", "search": "The learned potentials PET-MAD-S v1.6.0 and PET-OMat-S v1.0.0 (with D3) and a third one relaxed 486 random, grown and altered starts, and any that split or came within 4.3 Å of its periodic image was dropped. r²SCAN+rVV10 at 450 eV on a 1×1 k-mesh shifted off Γ began to relax 17 of their low structures, and went on with 7, of which 5 had the full settings. A potential also chose some of the relaxations' steps, but every structure here ends on DFT's own forces (at most 0.06 eV/Å, or 0.08 in the other relaxed methods).", "definitions": "A cluster is heaped if an atom sits on top of others, or stands over 1.2 Å above one and clearly further from the slab, so an upright one counts. Any other is called flat, and can be tilted, puckered or even three-dimensional. Either may be a saddle. One under which a bond of the slab has parted counts apart, as reacted. Reactions, alloying and defects weren't searched for. But for their difference, the energies are of the lower of flat and heaped, and a positive binding is a gain.", "known_errors": "This method missed our own marks against measurements. In r²SCAN+rVV10, dimers' binding on metals had a median error of 47% (0.09 eV; always guessing the measured median gives 34%), too strong in 6 of 14, with the right sign in 10 of 11 changes over 0.1 eV. Lone atoms' binding, nearly all on metals, had a median error of 26% (0.53 eV; always guessing the measured median gives 15%), too strong in 21 of 26, with the right sign in 48 of 62 changes over 0.1 eV. Whether the flat cluster of six is the lower gave the observed wetting in 50 of 59 pairs, and wrongly said 'wets' in 9 and 'does not wet' in 0, while guessing that metals alone are wetted gets 50. No nitride, silica or passivated face was among these. A search of twice the effort from another seed, on 25 random pairs of this sort, ended over 0.1 eV lower for 8 of 129 structures and as much higher for 1 (by at most 1.2 eV, or 11% of that one's binding against free atoms). It found 6 forms that the first hadn't, and missed 3. With a denser mesh (and a metal one layer thicker) or a wider sheet, the binding per atom of 12 clusters of four against free atoms moved by at most 0.09 eV (2%). Heaped less flat moved by at most 0.11 eV (10% of its mean size), but for one case whose new search missed the lowest heap, by 2.0 eV.", "doubts": ["Some of these results are doubtful; see the notes after them."], "note": "Its flat form's atoms differ in height by 1.0 Å, so that form isn't a level layer.", "energies_eV": {"heaped less flat, for the whole cluster (positive if flat is lower)": {"r²SCAN+rVV10": -1.08, "PBEsol": -1.19, "rev-vdW-DF2": -0.93}, "binding per atom, against lone adatoms": {"r²SCAN+rVV10": 2.01, "PBEsol": 1.67, "rev-vdW-DF2": 1.9}, "binding of the last atom, against a lone adatom": {"r²SCAN+rVV10": 1.5, "PBEsol": 1.15, "rev-vdW-DF2": 1.36}, "binding per atom, against free atoms": {"r²SCAN+rVV10": 2.24, "PBEsol": 2.53, "rev-vdW-DF2": 2.39}, "binding against two clusters, of 3 and 2 atoms": {"r²SCAN+rVV10": 2.47, "PBEsol": 2.44, "rev-vdW-DF2": 2.23}}, "agreement_on_the_sign": {"heaped less flat, for the whole cluster (positive if flat is lower)": "all 3 methods agree", "binding per atom, against lone adatoms": "all 3 methods agree"}, "reacted_over_the_lowest_intact_in_r²SCAN+rVV10_eV": -0.05, "structures_in_r²SCAN+rVV10": {"surface_cell_ang": [[10.87, 0.0], [0.0, 10.87]], "flat": {"shape": "planar", "raised_atoms": 0, "distances_between_neighbours_ang": [2.67, 2.68, 2.71, 2.75, 2.78], "each_atom's_nearest_in_the_slab_ang": ["H 3.12, H 3.42", "H 3.05, H 3.22", "H 3.10, H 3.15", "H 3.18, H 3.38", "H 3.32"], "heights_over_the_clean_slab's_highest_atom_but_H_ang": [4.01, 3.22, 3.16, 4.16, 4.12], "largest_move_of_a_slab_atom_but_H_ang": 0.04, "bader_charge_e": 0.09, "atoms'_Hirshfeld_moments_muB": [0.4, 0.2, 0.0, -0.1, 0.5], "moment_of_the_cell_muB": 1.0, "highest_filled_and_lowest_empty_level_on_the_mesh_from_the_vacuum_eV": [-5.4, -4.98], "binding_within_the_cluster_lifted_off_and_frozen_eV": 9.5, "binding_of_that_frozen_cluster_to_the_slab_eV": 0.61, "distance_to_its_periodic_image_ang": 6.7, "atoms_from_its_middle_ang": ["Sb 1.95 1.07 0.27", "Sb -0.45 2.21 -0.51", "Sb -2.27 0.27 -0.57", "Sb 1.73 -1.60 0.42", "Sb -0.96 -1.95 0.39"], "nearest_slab_atoms_ang": ["H -2.84 2.76 -2.33", "H 2.93 2.45 -2.35", "H 0.27 -0.34 -2.35", "H 2.69 -2.77 -2.37", "H -2.52 -3.02 -2.34"]}, "heaped": {"shape": "three-dimensional", "raised_atoms": 2, "distances_between_neighbours_ang": [2.8, 2.83, 2.83, 2.86, 2.86, 2.87, 2.87], "each_atom's_nearest_in_the_slab_ang": ["H 3.51", "H 2.94, H 3.02, H 3.09, H 3.20", "H 2.90", "H 4.83", "H 3.03"], "heights_over_the_clean_slab's_highest_atom_but_H_ang": [4.39, 2.22, 3.69, 5.82, 3.97], "largest_move_of_a_slab_atom_but_H_ang": 0.05, "bader_charge_e": 0.08, "atoms'_Hirshfeld_moments_muB": [0.1, 0.0, 0.1, 0.0, 0.8], "moment_of_the_cell_muB": 1.0, "highest_filled_and_lowest_empty_level_on_the_mesh_from_the_vacuum_eV": [-4.82, -3.58], "binding_within_the_cluster_lifted_off_and_frozen_eV": 10.58, "binding_of_that_frozen_cluster_to_the_slab_eV": 0.6, "distance_to_its_periodic_image_ang": 6.9, "atoms_from_its_middle_ang": ["Sb -0.97 1.73 0.37", "Sb 0.34 0.39 -1.80", "Sb -1.77 -0.87 -0.32", "Sb 0.13 -0.51 1.80", "Sb 2.26 -0.74 -0.05"], "nearest_slab_atoms_ang": ["H -2.55 0.74 -2.61", "H 0.55 -2.43 -2.61", "H 3.32 0.46 -2.61", "H 0.28 3.49 -2.61"]}, "reacted": {"shape": "three-dimensional", "distances_between_neighbours_ang": [2.81, 2.81, 2.84, 2.84, 2.85, 2.87, 3.55], "each_atom's_nearest_in_the_slab_ang": ["H 3.30", "H 3.85", "H 3.47", "H 1.72, Si 2.64", "H 3.01, H 3.03, H 3.09, H 3.39"], "heights_over_the_clean_slab's_highest_atom_but_H_ang": [4.13, 5.56, 4.17, 2.61, 1.98], "slab_bonds_parted": {"H–Si": 1}, "largest_move_of_a_slab_atom_but_H_ang": 0.05, "bader_charge_e": 0.41, "atoms'_Hirshfeld_moments_muB": [0.0, 0.7, 0.0, 0.0, 0.1], "moment_of_the_cell_muB": 1.0, "highest_filled_and_lowest_empty_level_on_the_mesh_from_the_vacuum_eV": [-4.75, -3.68], "distance_to_its_periodic_image_ang": 7.2, "atoms_from_its_middle_ang": ["Sb -1.47 1.38 0.44", "Sb -0.02 -0.56 1.87", "Sb 1.36 1.46 0.48", "Sb 0.11 -2.54 -1.08", "Sb 0.02 0.26 -1.71"], "nearest_slab_atoms_ang": ["H 1.82 -2.50 -0.90", "Si 0.51 -2.95 -3.65", "H 2.97 0.12 -2.29", "H -0.15 3.23 -2.27", "H -3.01 0.38 -2.31"]}}, "lone_adatom": {"binding_against_the_free_atom_eV": {"r²SCAN+rVV10": 0.22, "PBEsol": 0.86, "rev-vdW-DF2": 0.49}, "in_r²SCAN+rVV10": {"each_atom's_nearest_in_the_slab_ang": ["H 2.71, H 2.71, Si 2.81, Si 2.81, Si 2.95, Si 2.96"], "heights_over_the_clean_slab's_highest_atom_but_H_ang": [0.56], "largest_move_of_a_slab_atom_but_H_ang": 0.13, "bader_charge_e": 0.01, "atoms'_Hirshfeld_moments_muB": [0.5], "moment_of_the_cell_muB": 1.0, "highest_filled_and_lowest_empty_level_on_the_mesh_from_the_vacuum_eV": [-4.53, -3.92]}}, "free_atom's_unpaired_electrons": {"r²SCAN+rVV10": 3.0, "PBEsol": 3.0, "rev-vdW-DF2": 3.0, "HSE06+D3(BJ)": 3.0}, "clean_slab_in_r²SCAN+rVV10": {"band_edges_from_the_vacuum_on_a_2x2_mesh_through_Gamma_eV": [-5.19, -3.77]}, "other_runs": "Those of the lone adatom, the clean slab and the other references are in this pair's record of two atoms, and each smaller cluster's in its own.", "notes_on_the_results": {"doubts": ["With 1, 2 and 3 Sb a reacted structure lies lower in r²SCAN+rVV10, so the intact ones that the energies use are only metastable."]}, "run_times": ["relaxations with a learned potential, and not DFT, 4 runs (85 atoms): 1 to 20 s each on one shared H100.", "search for a cluster's structures on the learned potential PET-MAD-S v1.6.0 (85 atoms): 716 s on 8 vCPUs (AMD EPYC).", "search for a cluster's structures on the learned potential PET-OMat-S v1.0.0 (85 atoms): 352 s on 8 vCPUs (AMD EPYC).", "r²SCAN+rVV10 points of a first look at a cluster (first steps chosen on PET-MAD-S v1.6.0, corrected to them), in the DFT code, 7 runs (85 atoms): 64 to 123 s each on 8 vCPUs (AMD EPYC, AMD EPYC 9755).", "r²SCAN+rVV10 points of a first look at a cluster (first steps chosen on PET-OMat-S v1.0.0, corrected to them), in the DFT code, 6 runs (85 atoms): 61 to 204 s each on 8 vCPUs (AMD EPYC, AMD EPYC 9755).", "r²SCAN+rVV10 points of a first look at a cluster, in the DFT code, 4 runs (85 atoms): 67 to 136 s each on 8 vCPUs (AMD EPYC, AMD EPYC 9755).", "r²SCAN+rVV10 points that relax a cluster (first steps chosen on PET-OMat-S v1.0.0, corrected to them), in the DFT code (85 atoms): 135 s on 8 vCPUs (Intel Xeon).", "r²SCAN+rVV10 points that relax a cluster (first steps chosen on PET-MAD-S v1.6.0, corrected to them), in the DFT code (85 atoms): 73 s on 8 vCPUs (Intel Xeon).", "r²SCAN+rVV10 points that relax a cluster, with the search for lower states (first steps chosen on PET-OMat-S v1.0.0, corrected to them), in the DFT code (85 atoms): 159 s on 16 vCPUs (AMD EPYC).", "r²SCAN+rVV10 points that relax a cluster, with the search for lower states (first steps chosen on PET-MAD-S v1.6.0, corrected to them), in the DFT code (85 atoms): 364 s on 16 vCPUs (Intel Xeon).", "r²SCAN+rVV10 points that relax a cluster, with the search for lower states, in the DFT code, 3 runs (85 atoms): 143 to 594 s each on 16 vCPUs (AMD EPYC, Intel Xeon).", "PBEsol points that relax a cluster, with the search for lower states (first steps chosen on PET-OMat-S v1.0.0, corrected to them), in the DFT code (85 atoms): 100 s on 16 vCPUs (AMD EPYC).", "rev-vdW-DF2 points that relax a cluster, with the search for lower states (first steps chosen on PET-OMat-S v1.0.0, corrected to them), in the DFT code (85 atoms): 248 s on 16 vCPUs (Intel Xeon).", "r²SCAN+rVV10 single points of a cluster lifted off its slab, with the search for lower states, in the DFT code, 2 runs (5 atoms): 51 to 60 s each on 8 vCPUs (AMD EPYC).", "PBEsol points that relax a cluster, with the search for lower states, in the DFT code (85 atoms): 80 s on 16 vCPUs (AMD EPYC).", "rev-vdW-DF2 points that relax a cluster, with the search for lower states, in the DFT code (85 atoms): 274 s on 16 vCPUs (Intel Xeon)."]}